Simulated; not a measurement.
{"formula": "Mn3NiAs4", "space_group": "P2/m", "property": "plasma frequency and Fermi velocity", "method": {"name": "r²SCAN", "program": "The DFT code and BoltzTraP2 26.3.1", "known_error": "In our tests on 28 metals, its plasma frequencies missed the measured ones by 13% in the median and were mostly too high, most of all in the magnets Fe and FeSn, at 1.7 and 2.6 times the measured."}, "notes": ["BoltzTraP2 interpolated the bands from 1160 irreducible k-points. The sums over the Fermi surface are at 300 K, without spin–orbit coupling. The plasma frequency is Drude's, unscreened. All electrons are taken to have one mean free path λ, which isn't calculated. Correlations that make electrons heavier are left out.", "These are the figures of the magnetic order that is given, and can change much with that order.", "The remaining notes are on the crystal's structure and ground state.", "r²SCAN can give a metal moments that are too large, or that the real one lacks, and can choose the wrong order.", "r²SCAN's large moments on Mn made several metals' volumes over 5% too large in our tests."], "caution": "The crystal's structure or ground state is in some doubt; see the notes after the results.", "structure": {"cell": {"a": 5.549, "b": 3.669, "c": 6.358, "beta": 90.31}, "sites": [["Mn", "1a", 0, 0, 0], ["Mn", "1d", 0.5, 0, 0], ["Mn", "1f", 0, 0.5, 0.5], ["Ni", "1h", 0.5, 0.5, 0.5], ["As", "2m", 0.2657, 0, 0.6623], ["As", "2n", 0.2588, 0.5, 0.1722]], "relaxed_in": "r²SCAN", "starting_structure": "a guess, made by putting other elements into another crystal's structure, and relaxing or resizing it with learned potentials"}, "values": {"plasma_frequency_eV": 4.56, "rms_fermi_velocity_1e5_m_per_s": 4.64, "resistivity_times_mean_free_path_1e-16_ohm_m2": 12.7, "lowest_plasma_frequency_eV": 4.37, "highest_plasma_frequency_eV": 4.66, "resistivity_times_mean_free_path_along_best_axis_1e-16_ohm_m2": 12.0, "resistivity_times_mean_free_path_along_worst_axis_1e-16_ohm_m2": 13.4, "spin_polarisation_of_current_percent": 55}, "ground_state": {"method": "r²SCAN", "program": "dft", "energy_above_hull_meV_per_atom": 53, "magnetic_order": "ferrimagnetic", "kind_of_order_is_decided_in_this_method": false}, "notes_on_the_results": {"notes": ["The plasma frequency is 4.66 eV along b, 4.65 at 22° from [101] and 4.37 at 14° from [10−1], with a root mean square of 4.56.", "The resistivity times λ is 12.0 × 10⁻¹⁶ Ω m² at 23° from [101], 12.8 along b and 13.4 at 16° from [10−1], with a harmonic mean of 12.7.", "The mean plasma frequency is 4.01 eV for the majority spin and 2.17 eV for the minority spin, which add in squares. In these sums the two spins have 0.28 and 0.32 states per eV and atom, with root-mean-square velocities of 5.97 and 3.03 × 10⁵ m/s. With one relaxation time, the current's spin polarisation is 55%, in favour of the majority spin.", "The remaining notes are on the crystal's structure and ground state.", "The magnetic order is undecided, since the lowest states are too close to rank with confidence."]}, "run_times": {"this_property": ["r²SCAN single point with band energies, 6 runs (8 atoms, 672 k-points, spin-polarised): from 22 s (bands at 320 k-points) to 37 s (bands at 580 k-points) on 16 vCPUs (AMD EPYC), summing to 2.8 min.", "BoltzTraP2, band interpolation and Boltzmann transport, 3 runs (8 atoms, 10 bands): from 7 s (155 irreducible k-points) to 13 s (1,160 irreducible k-points) on 4 vCPUs (AMD EPYC), summing to 27 s.", "Together these used 46 vCPU-minutes."]}}